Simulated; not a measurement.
{"material": "P2₁2₁2₁ BaGeO₃(001) on P-3m1 AgScSe₂(10-12)", "family": "junctions of semiconductors and insulators", "design": {"substrate": "AgScSe2", "film": "BaGeO3", "fit": 1}, "method": "One abrupt interface between two stoichiometric slabs in vacuum, at 0 K, with the film strained to the substrate. Indices are on the axes of each space group's standard setting. Each crystal was relaxed beforehand in r²SCAN+rVV10 in VASP. The learned potential PET-MAD ranked its faces and endings, and with D3 chose the arrangement, and but for magnetic metals and some other magnets set the film's thinning and inner displacements and each slab's far face, which DFT holds as they are. r²SCAN+rVV10 in our DFT code (PAW, 480 eV, dipole correction) relaxed up to 6 Å on each side of the interface, and the same atoms of each slab alone, for up to three pairs of endings. The values are those of the pair with the highest work of separation less the cost of its two cuts, which is the potential's less what the bare slabs gain in DFT. Band edges are those of the unstrained bulk crystals in HSE06, plus any spin–orbit shift from r²SCAN in VASP, lined up by the atoms' potentials in each slab's middle, and followed to the interface along any field there.", "check_against_measurements": {"summary": "The valence offsets were compared with published measurements on 103 pairs, whatever face was measured, and the conduction offsets on 40, many of them derived from measured gaps. They were 0.91 and 0.93 eV off (root mean square). Half of the valence offsets were within 0.38 eV, but 19 missed by over 1 eV, and the worst by 3.9 eV. Sorted afterwards, those with a face that is said to be made neutral by a partly filled plane, or with a warning of a field, did no better than predicting no change, and those with a gap of over 6 eV were about 1.2 eV off. The work and the dipole are unchecked. About a fifth of the library was added after this comparison: most of its magnets, ordered alloys and semimetals, every crystal of over 24 atoms, and those with Pr, Nd or a noble gas.", "properties": {"valence offset": {"bar": "missed, with a mean error in a change of 0.92 eV, against a bar of 0.35 and 1.76 for predicting no change", "least_change_taken_as_resolved": "0.95 eV"}, "conduction offset": {"bar": "missed, with a mean error in a change of 0.70 eV, against a bar of 0.35 and 1.42 for predicting no change", "least_change_taken_as_resolved": "0.95 eV"}}}, "warnings": ["Nothing tests how far the two crystals would react in time, or whether this interface could be grown. Other faces, endings or oxygen contents can give very different values."], "caution": "Some of these results are doubtful; see the notes after them.", "substrate": {"formula": "AgScSe2", "space_group": "P-3m1", "lattice_lengths_A": [3.885, 3.885, 6.591], "face": "(10-12)", "cells_in_the_ending": 1, "outer_planes_before_relaxing": "Se, AgSc at 0.3 Å, Se at 0.6 Å, Se at 2.4 Å", "on_the_relaxed_bare_face": "each element's outermost atom lies at a depth of 0.0 Å for Se, 0.4 Å for Sc and 0.8 Å for Ag", "hse06_gap_eV": 1.35, "r2scan_rvv10_gap_without_spin_orbit_coupling_eV": 0.91, "spin_orbit_coupling_included": true, "bare_ionisation_energy_eV": 5.36, "bare_electron_affinity_eV": 4.01}, "film": {"formula": "BaGeO3", "space_group": "P2_12_12_1", "lattice_lengths_A": [4.594, 5.7, 12.793], "face": "(001)", "cells_in_the_ending": 1, "outer_planes_before_relaxing": "O, Ba at 0.5 Å, GeO at 1.2 Å, O at 1.6 Å", "on_the_relaxed_bare_face": "each element's outermost atom lies at a depth of 0.0 Å for O, 0.4 Å for Ba and 1.1 Å for Ge", "note": "The lattice lengths are the unstrained crystal's, and the bare levels the strained film's.", "hse06_gap_eV": 5.51, "r2scan_rvv10_gap_without_spin_orbit_coupling_eV": 4.32, "spin_orbit_coupling_included": true, "bare_ionisation_energy_eV": 6.69, "bare_electron_affinity_eV": 1.18}, "fit": "4 cells of BaGeO₃(001) on 3 of AgScSe₂(10-12), with [100] along [10-1-1], in 109.8 Å² and 240 atoms; the film is strained by +2.5% and +2.2% in the plane and −1.6% along its normal", "values": {"valence_offset_eV": -3.98, "conduction_offset_eV": 0.18, "work_of_separation_J_per_m2": 0.89, "shortest_distance_across_A": 2.05, "interface_dipole_eV": -2.65, "alignment": "straddling (type I), with the lower conduction edge in AgScSe₂ and the higher valence edge in AgScSe₂"}, "standard_errors": {}, "definitions": {"valence_offset_eV": "The film's valence edge less the substrate's.", "conduction_offset_eV": "The film's conduction edge less the substrate's.", "work_of_separation_J_per_m2": "The energy to part the interface into two relaxed slabs, with the film still strained.", "shortest_distance_across_A": "The shortest distance between an atom of the substrate and one of the film.", "interface_dipole_eV": "How far joining raises the film's levels against the substrate's, from where a common vacuum level puts them."}, "search": ["the learned potential PET-MAD, with D3's dispersion, relaxed 32 placings, and has a work of separation of 0.97 J/m² for this one", "AgScSe₂ ends, before relaxing and in one cell of its face, in Se, AgSc at 0.3 Å, Se at 0.6 Å, Se at 2.4 Å", "BaGeO₃ ends, before relaxing and in one cell of its face, in O, Ba at 0.5 Å, GeO at 1.2 Å, O at 1.6 Å", "BaGeO₃ is chiral, and the search may have laid it in either hand"], "other_endings": [], "bonding": "shortest distance across 2.05 Å (O–Sc, the film's atom first); contacts within 1.17 times their covalent radii and 0.7 Å of both atoms' shortest: O–Sc 2.7 per nm² at 2.05–2.21 Å, O–Ag 0.9 per nm² at 2.29 Å, Ba–Se 4.6 per nm² at 2.99–3.61 Å", "structure": {"cell_A": [[0.0, 9.419, 0.0], [-11.655, 0.0, 0.0], [0.0, 0.0, 53.76]], "symbols": "Se Ag Sc Se Se Ag Sc Se Se Ag Sc Se Se Ag Sc Se Se Ag Sc Se Se Ag Sc Se Se Ag Sc Se Se Ag Sc Se Se Ag Sc Se Se Ag Sc Se Se Ag Sc Se Se Ag Sc Se Se Ag Sc Se Se Ag Sc Se Se Ag Sc Se Se Ag Sc Se Se Ag Sc Se Se Ag Sc Se Se Ag Sc Se Se Ag Sc Se Se Ag Sc Se Se Ag Sc Se Se Ag Sc Se Se Ag Sc Se Se Ag Sc Se Se Ag Sc Se Se Ag Sc Se Se Ag Sc Se Se Ag Sc Se Se Ag Sc Se O Ba O Ge O O Ge O Ba O O Ba O Ge O O Ge O Ba O O Ba O Ge O O Ge O Ba O O Ba O Ge O O Ge O Ba O O Ba O Ge O O Ge O Ba O O Ba O Ge O O Ge O Ba O O Ba O Ge O O Ge O Ba O O Ba O Ge O O Ge O Ba O O Ba O Ge O O Ge O Ba O O Ba O Ge O O Ge O Ba O O Ba O Ge O O Ge O Ba O O Ba O Ge O O Ge O Ba O", "substrate_atoms": 120, "positions_from_the_learned_potential_A": [[-5.83, 3.78, 6.57], [-5.83, 6.94, 7.26], [-7.77, 1.99, 7.03], [-5.83, 0.11, 6.93], [-7.77, 6.16, 8.95], [-7.78, 9.02, 9.07], [-5.83, 4.29, 9.19], [-7.77, 2.42, 9.6], [-5.83, 8.6, 11.27], [-5.83, 2.01, 11.59], [-7.77, 6.72, 11.59], [-5.83, 4.85, 11.9], [-3.89, 1.58, 13.63], [-7.77, 4.42, 13.94], [-5.83, 9.13, 13.94], [-7.77, 7.25, 14.26], [-5.83, 3.99, 15.98], [-5.83, 6.82, 16.3], [-7.77, 2.11, 16.3], [-5.83, 0.23, 16.61], [-3.89, 6.39, 18.34], [-7.77, 9.22, 18.65], [-5.83, 4.51, 18.65], [-7.77, 2.64, 18.96], [-5.83, 8.8, 20.69], [-5.83, 2.21, 21.01], [-7.77, 6.92, 21.01], [-5.83, 5.04, 21.32], [-3.89, 1.78, 23.05], [-7.77, 4.61, 23.36], [-5.83, 9.32, 23.36], [-7.77, 7.46, 23.66], [-5.85, 4.24, 25.41], [-5.92, 7.09, 25.81], [-7.71, 2.32, 25.73], [-5.81, 0.46, 25.99], [-3.91, 6.68, 27.74], [-8.06, 9.39, 28.13], [-5.86, 4.75, 28.17], [-7.69, 2.74, 28.35], [-1.94, 3.78, 6.57], [-1.95, 6.94, 7.26], [-3.89, 1.99, 7.03], [-1.94, 0.11, 6.93], [-3.89, 6.16, 8.95], [-3.89, 9.02, 9.07], [-1.94, 4.29, 9.19], [-3.88, 2.42, 9.6], [-1.94, 8.6, 11.27], [-1.94, 2.01, 11.59], [-3.89, 6.72, 11.59], [-1.94, 4.85, 11.9], [-0.0, 1.58, 13.63], [-3.89, 4.42, 13.94], [-1.94, 9.13, 13.94], [-3.89, 7.25, 14.26], [-1.94, 3.99, 15.98], [-1.94, 6.82, 16.3], [-3.89, 2.11, 16.3], [-1.94, 0.23, 16.61], [-0.0, 6.39, 18.34], [-3.89, 9.22, 18.65], [-1.94, 4.51, 18.65], [-3.89, 2.64, 18.96], [-1.94, 8.8, 20.69], [-1.94, 2.21, 21.01], [-3.89, 6.92, 21.01], [-1.94, 5.04, 21.32], [-0.0, 1.78, 23.05], [-3.89, 4.61, 23.36], [-1.94, 9.32, 23.36], [-3.88, 7.46, 23.65], [-1.94, 4.23, 25.4], [-1.89, 6.97, 25.77], [-3.94, 2.36, 25.63], [-1.94, 0.51, 25.96], [-11.63, 6.55, 28.03], [-2.94, 9.27, 28.24], [-2.06, 4.76, 28.28], [-3.91, 2.86, 28.17], [-9.71, 3.78, 6.57], [-9.72, 6.94, 7.26], [-0.0, 1.99, 7.03], [-9.71, 0.11, 6.93], [-0.0, 6.16, 8.95], [-0.01, 9.02, 9.07], [-9.71, 4.29, 9.19], [-11.65, 2.42, 9.6], [-9.71, 8.6, 11.27], [-9.71, 2.01, 11.59], [-11.66, 6.72, 11.59], [-9.71, 4.85, 11.9], [-7.77, 1.58, 13.63], [-11.66, 4.42, 13.94], [-9.71, 9.13, 13.94], [-11.66, 7.25, 14.26], [-9.71, 3.99, 15.98], [-9.71, 6.82, 16.3], [-11.66, 2.11, 16.3], [-9.71, 0.23, 16.61], [-7.77, 6.39, 18.34], [-11.66, 9.22, 18.65], [-9.71, 4.51, 18.65], [-11.66, 2.64, 18.96], [-9.71, 8.8, 20.69], [-9.71, 2.21, 21.01], [-11.66, 6.92, 21.01], [-9.71, 5.04, 21.32], [-7.77, 1.78, 23.05], [-11.66, 4.61, 23.36], [-9.71, 9.32, 23.36], [-11.65, 7.45, 23.69], [-9.66, 4.22, 25.46], [-9.7, 6.99, 25.85], [-11.63, 2.43, 25.72], [-9.7, 0.46, 25.99], [-7.73, 6.7, 27.91], [-11.65, 9.16, 27.71], [-9.51, 4.73, 28.21], [-0.03, 2.92, 28.31], [-6.56, 7.13, 47.19], [-10.93, 4.86, 46.83], [-9.57, 7.14, 46.38], [-7.88, 7.44, 46.15], [-7.87, 4.53, 45.84], [-7.5, 6.88, 44.45], [-7.34, 5.11, 44.22], [-11.45, 4.82, 44.12], [-10.15, 7.24, 43.44], [-8.43, 4.72, 42.94], [-11.34, 7.06, 41.1], [-7.25, 4.54, 40.62], [-8.53, 6.94, 40.01], [-10.23, 6.68, 39.84], [-10.34, 4.9, 39.54], [-10.75, 7.26, 38.21], [-10.87, 4.33, 37.91], [-6.73, 4.67, 37.75], [-8.02, 6.93, 37.13], [-9.75, 4.64, 36.64], [-6.9, 6.92, 34.7], [-11.09, 4.83, 34.41], [-9.71, 7.0, 33.61], [-8.01, 7.29, 33.45], [-7.5, 4.43, 32.81], [-7.47, 6.83, 31.76], [-7.52, 5.13, 31.15], [-11.51, 4.73, 31.72], [-10.39, 7.28, 30.91], [-9.01, 4.86, 30.28], [-0.73, 7.13, 47.19], [-5.1, 4.86, 46.83], [-3.74, 7.14, 46.38], [-2.06, 7.44, 46.15], [-2.04, 4.53, 45.84], [-1.67, 6.88, 44.45], [-1.51, 5.11, 44.22], [-5.62, 4.82, 44.12], [-4.33, 7.24, 43.44], [-2.6, 4.72, 42.94], [-5.51, 7.06, 41.1], [-1.42, 4.54, 40.62], [-2.7, 6.94, 40.01], [-4.4, 6.68, 39.84], [-4.51, 4.9, 39.54], [-4.92, 7.26, 38.21], [-5.04, 4.33, 37.91], [-0.91, 4.67, 37.75], [-2.19, 6.93, 37.13], [-3.92, 4.64, 36.64], [-1.07, 7.11, 34.76], [-5.13, 4.85, 34.42], [-3.92, 7.15, 33.68], [-2.22, 7.48, 33.53], [-2.33, 4.52, 33.14], [-1.68, 6.89, 31.92], [-1.52, 5.11, 31.64], [-6.0, 4.86, 30.31], [-4.43, 7.23, 30.84], [-2.5, 4.87, 30.24], [-6.56, 2.42, 47.19], [-10.93, 0.16, 46.83], [-9.57, 2.43, 46.38], [-7.88, 2.73, 46.15], [-7.87, 9.24, 45.84], [-7.5, 2.18, 44.45], [-7.34, 0.4, 44.22], [-11.45, 0.11, 44.12], [-10.15, 2.53, 43.44], [-8.43, 0.01, 42.94], [-11.34, 2.35, 41.1], [-7.25, 9.25, 40.62], [-8.53, 2.23, 40.01], [-10.23, 1.97, 39.84], [-10.34, 0.19, 39.54], [-10.75, 2.55, 38.21], [-10.87, 9.04, 37.91], [-6.73, 9.38, 37.75], [-8.02, 2.22, 37.13], [-9.75, 9.35, 36.64], [-6.84, 2.46, 34.72], [-10.98, 0.13, 34.36], [-9.61, 2.55, 33.65], [-7.91, 2.76, 33.42], [-7.92, 9.09, 33.24], [-7.46, 2.01, 31.85], [-7.47, 0.21, 31.58], [-11.63, 0.12, 31.49], [-10.25, 2.35, 30.98], [-8.74, 9.36, 30.46], [-0.73, 2.42, 47.19], [-5.1, 0.16, 46.83], [-3.74, 2.43, 46.38], [-2.06, 2.73, 46.15], [-2.04, 9.24, 45.84], [-1.67, 2.18, 44.45], [-1.51, 0.4, 44.22], [-5.62, 0.11, 44.12], [-4.33, 2.53, 43.44], [-2.6, 0.01, 42.94], [-5.51, 2.35, 41.1], [-1.42, 9.25, 40.62], [-2.7, 2.23, 40.01], [-4.4, 1.97, 39.84], [-4.51, 0.19, 39.54], [-4.92, 2.55, 38.21], [-5.04, 9.04, 37.91], [-0.91, 9.38, 37.75], [-2.19, 2.22, 37.13], [-3.92, 9.35, 36.64], [-1.08, 2.44, 34.69], [-5.21, 0.09, 34.39], [-3.96, 2.38, 33.73], [-2.28, 2.74, 33.49], [-2.12, 9.26, 33.27], [-1.84, 2.18, 31.85], [-1.67, 0.4, 31.6], [-5.78, 9.34, 31.41], [-4.69, 2.26, 31.03], [-2.93, 9.41, 30.5]], "relaxed_positions_A": [[-5.83, 3.78, 6.57], [-5.83, 6.94, 7.26], [-7.77, 1.99, 7.03], [-5.83, 0.11, 6.93], [-7.77, 6.16, 8.95], [-7.78, 9.02, 9.07], [-5.83, 4.29, 9.19], [-7.77, 2.42, 9.6], [-5.83, 8.6, 11.27], [-5.83, 2.01, 11.59], [-7.77, 6.72, 11.59], [-5.83, 4.85, 11.9], [-3.89, 1.58, 13.63], [-7.77, 4.42, 13.94], [-5.83, 9.13, 13.94], [-7.77, 7.25, 14.26], [-5.83, 3.99, 15.98], [-5.83, 6.82, 16.3], [-7.77, 2.11, 16.3], [-5.83, 0.23, 16.61], [-3.89, 6.39, 18.34], [-7.77, 9.22, 18.65], [-5.83, 4.51, 18.65], [-7.77, 2.64, 18.96], [-5.83, 8.8, 20.69], [-5.83, 2.21, 21.01], [-7.77, 6.92, 21.01], [-5.83, 5.04, 21.32], [-3.89, 1.78, 23.05], [-7.77, 4.61, 23.36], [-5.83, 9.32, 23.36], [-7.77, 7.45, 23.67], [-5.88, 4.27, 25.41], [-5.93, 7.1, 25.83], [-7.72, 2.34, 25.71], [-5.82, 0.46, 26.01], [-3.93, 6.62, 27.75], [-7.86, 9.37, 28.07], [-5.87, 4.71, 28.16], [-7.71, 2.71, 28.38], [-1.94, 3.78, 6.57], [-1.95, 6.94, 7.26], [-3.89, 1.99, 7.03], [-1.94, 0.11, 6.93], [-3.89, 6.16, 8.95], [-3.89, 9.02, 9.07], [-1.94, 4.29, 9.19], [-3.88, 2.42, 9.6], [-1.94, 8.6, 11.27], [-1.94, 2.01, 11.59], [-3.89, 6.72, 11.59], [-1.94, 4.85, 11.9], [0.0, 1.58, 13.63], [-3.89, 4.42, 13.94], [-1.94, 9.13, 13.94], [-3.89, 7.25, 14.26], [-1.94, 3.99, 15.98], [-1.94, 6.82, 16.3], [-3.89, 2.11, 16.3], [-1.94, 0.23, 16.61], [0.0, 6.39, 18.34], [-3.89, 9.22, 18.65], [-1.94, 4.51, 18.65], [-3.89, 2.64, 18.96], [-1.94, 8.8, 20.69], [-1.94, 2.21, 21.01], [-3.89, 6.92, 21.01], [-1.94, 5.04, 21.32], [0.0, 1.78, 23.05], [-3.89, 4.61, 23.36], [-1.94, 9.32, 23.36], [-3.89, 7.46, 23.67], [-1.95, 4.24, 25.41], [-1.96, 6.96, 25.72], [-3.96, 2.39, 25.61], [-1.98, 0.56, 25.97], [-11.67, 6.4, 28.19], [-2.75, 9.03, 28.25], [-2.09, 4.67, 28.28], [-3.96, 2.81, 28.17], [-9.71, 3.78, 6.57], [-9.72, 6.94, 7.26], [-0.0, 1.99, 7.03], [-9.71, 0.11, 6.93], [-0.0, 6.16, 8.95], [-0.01, 9.02, 9.07], [-9.71, 4.29, 9.19], [-11.65, 2.42, 9.6], [-9.71, 8.6, 11.27], [-9.71, 2.01, 11.59], [-11.66, 6.72, 11.59], [-9.71, 4.85, 11.9], [-7.77, 1.58, 13.63], [-11.66, 4.42, 13.94], [-9.71, 9.13, 13.94], [-11.66, 7.25, 14.26], [-9.71, 3.99, 15.98], [-9.71, 6.82, 16.3], [-11.66, 2.11, 16.3], [-9.71, 0.23, 16.61], [-7.77, 6.39, 18.34], [-11.66, 9.22, 18.65], [-9.71, 4.51, 18.65], [-11.66, 2.64, 18.96], [-9.71, 8.8, 20.69], [-9.71, 2.21, 21.01], [-11.66, 6.92, 21.01], [-9.71, 5.04, 21.32], [-7.77, 1.78, 23.05], [-11.66, 4.61, 23.36], [-9.71, 9.32, 23.36], [-11.65, 7.45, 23.72], [-9.67, 4.25, 25.48], [-9.57, 6.99, 25.83], [-11.65, 2.42, 25.71], [-9.69, 0.49, 26.01], [-7.76, 6.68, 27.98], [-11.67, 8.72, 27.23], [-9.54, 4.68, 28.21], [-0.05, 2.89, 28.33], [-6.56, 7.09, 47.16], [-10.93, 4.82, 46.8], [-9.57, 7.1, 46.35], [-7.88, 7.4, 46.12], [-7.86, 4.49, 45.8], [-7.5, 6.84, 44.42], [-7.33, 5.07, 44.19], [-11.45, 4.77, 44.09], [-10.15, 7.2, 43.41], [-8.42, 4.68, 42.91], [-11.34, 7.02, 41.07], [-7.24, 4.5, 40.59], [-8.52, 6.9, 39.98], [-10.22, 6.64, 39.81], [-10.33, 4.86, 39.51], [-10.75, 7.22, 38.18], [-10.87, 4.29, 37.88], [-6.73, 4.62, 37.72], [-8.01, 6.89, 37.1], [-9.75, 4.6, 36.61], [-6.87, 6.9, 34.73], [-11.07, 4.8, 34.35], [-9.68, 6.98, 33.66], [-7.99, 7.27, 33.47], [-7.52, 4.42, 32.85], [-7.45, 6.8, 31.79], [-7.52, 5.1, 31.17], [-11.51, 4.7, 31.72], [-10.33, 7.27, 30.89], [-9.02, 4.82, 30.34], [-0.73, 7.09, 47.16], [-5.1, 4.82, 46.8], [-3.74, 7.1, 46.35], [-2.05, 7.4, 46.12], [-2.04, 4.49, 45.8], [-1.67, 6.84, 44.42], [-1.51, 5.07, 44.19], [-5.62, 4.77, 44.09], [-4.32, 7.2, 43.41], [-2.6, 4.68, 42.91], [-5.51, 7.02, 41.07], [-1.42, 4.5, 40.59], [-2.69, 6.9, 39.98], [-4.4, 6.64, 39.81], [-4.51, 4.86, 39.51], [-4.92, 7.22, 38.18], [-5.04, 4.29, 37.88], [-0.9, 4.62, 37.72], [-2.19, 6.89, 37.1], [-3.92, 4.6, 36.61], [-1.05, 7.08, 34.77], [-5.12, 4.82, 34.35], [-3.89, 7.11, 33.74], [-2.2, 7.44, 33.54], [-2.31, 4.49, 33.16], [-1.69, 6.85, 31.93], [-1.52, 5.07, 31.63], [-5.99, 4.82, 30.36], [-4.43, 7.19, 30.82], [-2.55, 4.79, 30.27], [-6.56, 2.38, 47.16], [-10.93, 0.11, 46.8], [-9.57, 2.39, 46.35], [-7.88, 2.69, 46.12], [-7.86, 9.2, 45.8], [-7.5, 2.13, 44.42], [-7.33, 0.36, 44.19], [-11.45, 0.07, 44.09], [-10.15, 2.49, 43.41], [-8.42, -0.03, 42.91], [-11.34, 2.31, 41.07], [-7.24, 9.21, 40.59], [-8.52, 2.19, 39.98], [-10.22, 1.93, 39.81], [-10.33, 0.15, 39.51], [-10.75, 2.51, 38.18], [-10.87, 9.0, 37.88], [-6.73, 9.33, 37.72], [-8.01, 2.18, 37.1], [-9.75, 9.31, 36.61], [-6.83, 2.46, 34.76], [-10.96, 0.11, 34.29], [-9.59, 2.5, 33.69], [-7.9, 2.75, 33.44], [-7.88, 9.06, 33.27], [-7.4, 1.99, 31.9], [-7.44, 0.2, 31.6], [-11.6, 0.08, 31.56], [-10.21, 2.31, 30.95], [-8.72, 9.35, 30.5], [-0.73, 2.38, 47.16], [-5.1, 0.11, 46.8], [-3.74, 2.39, 46.35], [-2.05, 2.69, 46.12], [-2.04, 9.2, 45.8], [-1.67, 2.13, 44.42], [-1.51, 0.36, 44.19], [-5.62, 0.07, 44.09], [-4.32, 2.49, 43.41], [-2.6, -0.03, 42.91], [-5.51, 2.31, 41.07], [-1.42, 9.21, 40.59], [-2.69, 2.19, 39.98], [-4.4, 1.93, 39.81], [-4.51, 0.15, 39.51], [-4.92, 2.51, 38.18], [-5.04, 9.0, 37.88], [-0.9, 9.33, 37.72], [-2.19, 2.18, 37.1], [-3.92, 9.31, 36.61], [-1.05, 2.42, 34.72], [-5.19, 0.06, 34.33], [-3.93, 2.35, 33.79], [-2.26, 2.72, 33.52], [-2.12, 9.22, 33.28], [-1.83, 2.14, 31.88], [-1.65, 0.36, 31.62], [-5.74, 9.32, 31.46], [-4.64, 2.26, 31.02], [-2.89, 9.38, 30.5]], "largest_force_eV_per_A": 0.055}, "notes_on_the_results": {"warnings": ["In the slab of BaGeO₃, the elements' potentials have shifted from the bulk's by amounts that differ by 0.27 eV, and their mean places its edges.", "The joined cell has rearranged, moving an atom of Ag in AgScSe₂ by 1.2 Å, and another search could end elsewhere."]}, "run_times": ["structure search with the learned potential PET-MAD and D3 (240 atoms): 669 s on 16 vCPUs (AMD EPYC).", "r²SCAN+rVV10 potentials and edges of a bulk crystal in our DFT code, 2 runs (4 to 20 atoms): 3 to 19 s each on 16 vCPUs (AMD EPYC).", "HSE06 band edges of a bulk crystal in our DFT code (4 atoms): 14 s on 16 vCPUs (AMD EPYC).", "HSE06 band edges of a bulk crystal in our DFT code (20 atoms): 12 s on 60 vCPUs (AMD EPYC).", "r²SCAN+rVV10 relaxation of a slab in our DFT code, 3 runs (120 to 240 atoms): 122 to 2,616 s each on 16 vCPUs (AMD EPYC, Intel Xeon).", "r²SCAN+rVV10 single point of a slab in our DFT code, 3 runs (120 to 240 atoms): 70 to 821 s each on 16 vCPUs (Intel Xeon)."]}